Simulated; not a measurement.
{"series": "Adsorption of H2S and the thiols, RSH, on Ru(0001), with a full layer of H in fcc hollows, beyond DFT", "what_changes": "the group R", "about": "These values are gathered from the members' own records, and the series may have further members that aren't given here. A pair of members is compared in the methods that have both. The methods disagree on it if two put it in opposite orders, each by more than any stated margin, and it's otherwise too close to tell if one is within that margin. Signs are counted likewise. A percentage is null where the mean size is within the margin. Agreement between methods doesn't show that they're right.", "quantities": [{"quantity": "adsorption energy, in eV", "methods_and_checks": ["Plane-wave PAW DFT, with one adsorbate in a periodic slab's cell. A learned potential proposed the poses, r²SCAN+rVV10 relaxed the best, and the other functionals took its lowest structure, which they relaxed again on metals and left as it was elsewhere, so another form may be lower in them. Each value is for the lowest structure found in which the adsorbate stays whole, counted from the clean slab and the free adsorbate, and is negative for binding. A member that reacted in every start, or in effect in its lowest structure, is missing. Reactions weren't searched for and no barrier was calculated, so a member with no remark on a lower product may be only metastable too. Members can also differ in their cell, as each one's coverage shows, and unlike surfaces in their slab's thickness and in how fully they're ended. The methods beyond DFT are single points on r²SCAN+rVV10's structures. The RPA takes the whole slab and PBEsol's orbitals, and rSE adds renormalised single excitations. A CCSD(T)-corrected value is RPA+rSE's on the slab, or failing that r²SCAN+rVV10's, plus CCSD(T)'s difference from it on a capped cluster."], "members": [{"member": "H2S", "note": "1.0 per nm²; no bond to the surface; in r²SCAN+rVV10 its class is unchecked against measurements; in RPA its class is unchecked against measurements", "RPA": -0.11, "r²SCAN+rVV10": -0.21, "rev-vdW-DF2": -0.18, "vdW-DF2": -0.17}, {"member": "EtSH", "note": "1.0 per nm²; S partly bonded to the surface's Ru at 3.18 Å; in r²SCAN+rVV10 its class is unchecked against measurements; in RPA its class is unchecked against measurements", "RPA": -0.24, "r²SCAN+rVV10": -0.45, "rev-vdW-DF2": -0.4, "vdW-DF2": -0.34}], "agreement": {"margin": 0.05, "all methods": {"on_each_member's_sign": {"agree": 2, "disagree": 0}, "on_each_pair's_order": {"agree": 1, "disagree": 0}}, "r²SCAN+rVV10 against RPA": {"on_each_member's_sign": {"agree": 2, "disagree": 0}, "on_each_pair's_order": {"agree": 1, "disagree": 0}, "mean_difference": -0.155, "mean_absolute_difference_as_percent_of_the_mean_size": 88.6, "mean_absolute_difference_in_changes_between_members_as_percent_of_their_mean_size": 84.6}, "rev-vdW-DF2 against RPA": {"on_each_member's_sign": {"agree": 2, "disagree": 0}, "on_each_pair's_order": {"agree": 1, "disagree": 0}, "mean_difference": -0.115, "mean_absolute_difference_as_percent_of_the_mean_size": 65.7, "mean_absolute_difference_in_changes_between_members_as_percent_of_their_mean_size": 69.2}, "vdW-DF2 against RPA": {"on_each_member's_sign": {"agree": 2, "disagree": 0}, "on_each_pair's_order": {"agree": 1, "disagree": 0}, "mean_difference": -0.08, "mean_absolute_difference_as_percent_of_the_mean_size": 45.7, "mean_absolute_difference_in_changes_between_members_as_percent_of_their_mean_size": 30.8}}}]}